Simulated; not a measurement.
{"series": "Single impacts of Ar at 50 eV on Si(100), at 55° from the normal, aimed at point 1 of an evenly scattered sequence", "what_changes": "the surface's ending or coverage, and with it the atoms at the aim", "about": "These values are gathered from the members' own records, and the series may have further members that aren't given here. A pair of members is compared in the methods that have both. The methods disagree on it if two put it in opposite orders, each by more than any stated margin, and it's otherwise too close to tell if one is within that margin. Signs are counted likewise. A percentage is null where the mean size is within the margin. Agreement between methods doesn't show that they're right.", "quantities": [{"quantity": "the share of its energy that the projectile takes away, in %", "methods_and_checks": ["Each value is from one trajectory of a neutral atom into a slab at rest, by Born–Oppenheimer dynamics in VASP in the functional that is named. It hasn't been checked against measurements. The periodic cells are small, which can change what leaves and the damage. Such cells were tested against much larger ones with Ar, on a learned potential. Where either cell lost an atom off its top, both lost as many in about 70%. The counts of broken bonds differed by 28% of their mean. Bonds are judged by distance."], "members": [{"member": "Si(100)-(2×1), with one Br on each dimer atom", "note": "In r²SCAN: The Ar is reflected, and keeps 0.93 eV (1.9% of its energy). Knocked off the top: Br and Br. Once relaxed, atoms of the slab that have moved by over 1 Å: 1 Br (it began 2.1 Å above the host's top), of which 1 took a like atom's place. The furthest move is 3.60 Å. Bonds between its remaining atoms that are broken: 1 Si–Br. New ones: 1 Si–Br (2.23 Å). Its own record lists a doubt.", "r²SCAN": 1.9}, {"member": "Si(100)-(2×1), with one Cl on each dimer atom", "note": "In r²SCAN: The Ar is reflected, and keeps 3.04 eV (6.1% of its energy). Knocked off the top: Cl. Once relaxed, atoms of the slab that have moved by over 1 Å: 1 Cl (it began 1.9 Å above the host's top), of which 1 took a like atom's place. The furthest move is 3.77 Å. Bonds between its remaining atoms that are broken: 1 Si–Cl. New ones: 1 Si–Cl (2.07 Å). Its own record lists a doubt.", "r²SCAN": 6.1, "PBEsol": 10.7, "RPBE": 7.0}, {"member": "Si(100)-(2×1), with one F on each dimer atom", "note": "In r²SCAN: The Ar is reflected, and keeps 0.74 eV (1.5% of its energy). Knocked off the top: F. Once relaxed, atoms of the slab that have moved by over 1 Å: 4 Si and 1 F (the deepest began 2.7 Å beneath the host's top), of which 1 took a like atom's place. The furthest move is 2.44 Å. Bonds between its remaining atoms that are broken: 5 Si–Si. New ones: 5 Si–Si (2.31 to 2.47 Å).", "r²SCAN": 1.5}, {"member": "Si(100)-(2×1), with one H on each dimer atom", "note": "In r²SCAN: The Ar is reflected, and keeps 5.23 eV (10.5% of its energy). Knocked off the top: SiH₂. Once relaxed, atoms of the slab that have moved by over 1 Å: 3 Si and 3 H (the deepest began 1.2 Å beneath the host's top), of which 2 took a like atom's place (1 with no change of bonds, as when a group turns). The furthest move is 5.12 Å. Bonds between its remaining atoms that are broken: 6 Si–Si and 2 Si–H. New ones: 6 Si–Si and 3 Si–H (1.50 to 2.55 Å). Its own record lists a doubt.", "r²SCAN": 10.5}, {"member": "bare Si(100), with buckled dimers (p(2×2))", "note": "In r²SCAN: The Ar is reflected, and keeps 21.93 eV (43.9% of its energy). Nothing else leaves within 529 fs. Once relaxed, atoms of the slab that have moved by over 1 Å: 6 Si (the deepest began 5.5 Å beneath the host's top). The furthest move is 3.70 Å. Bonds between its remaining atoms that are broken: 9 Si–Si. New ones: 14 Si–Si (2.39 to 2.76 Å). Its own record lists a doubt.", "r²SCAN": 43.9}, {"member": "bare Si(100), with buckled dimers (p(2×2)), after adding 13.5 F per nm²", "note": "In r²SCAN: The Ar is reflected, and keeps 9.33 eV (18.7% of its energy). Nothing else leaves within 538 fs. Once relaxed, atoms of the slab that have moved by over 1 Å: 3 Si and 11 F (the deepest began 1.0 Å beneath the host's top), of which 2 took a like atom's place (2 with no change of bonds, as when a group turns). The furthest move is 10.49 Å. Bonds between its remaining atoms that are broken: 3 Si–Si and 2 Si–F. New ones: 3 Si–Si and 1 Si–F (1.60 to 2.68 Å). Still in the cell, but no longer within a bond's length of the slab: F. Its own record lists a doubt.", "r²SCAN": 18.7}]}, {"quantity": "the projectile's greatest depth beneath the top layer of Si atoms, in Å", "methods_and_checks": ["Each value is from one trajectory of a neutral atom into a slab at rest, by Born–Oppenheimer dynamics in VASP in the functional that is named. It hasn't been checked against measurements. That layer's height is the one above which the slab at rest has about one such atom per 30 Å²."], "members": [{"member": "Si(100)-(2×1), with one Br on each dimer atom", "note": "Its highest Si, which is bonded to 3 Si and 1 Br, lies 0.0 Å above that layer, and its highest atom of any kind 2.1 Å. Its own record lists a doubt.", "r²SCAN": -1.09}, {"member": "Si(100)-(2×1), with one Cl on each dimer atom", "note": "Its highest Si, which is bonded to 3 Si and 1 Cl, lies 0.0 Å above that layer, and its highest atom of any kind 1.9 Å. Its own record lists a doubt.", "r²SCAN": 0.52, "PBEsol": 0.66, "RPBE": 0.52}, {"member": "Si(100)-(2×1), with one F on each dimer atom", "note": "Its highest Si, which is bonded to 3 Si and 1 F, lies 0.0 Å above that layer, and its highest atom of any kind 1.5 Å.", "r²SCAN": 0.97}, {"member": "Si(100)-(2×1), with one H on each dimer atom", "note": "Its highest Si, which is bonded to 3 Si and 1 H, lies 0.0 Å above that layer, and its highest atom of any kind 1.4 Å. Its own record lists a doubt.", "r²SCAN": 0.35}, {"member": "bare Si(100), with buckled dimers (p(2×2))", "note": "Its highest Si, which is bonded to 3 Si, lies 0.0 Å above that layer, and its highest atom of any kind 0.0 Å. Its own record lists a doubt.", "r²SCAN": -0.89}, {"member": "bare Si(100), with buckled dimers (p(2×2)), after adding 13.5 F per nm²", "note": "Its highest Si, which is bonded to 2 Si and 2 F, lies 0.2 Å above that layer, and its highest atom of any kind 1.2 Å. Its own record lists a doubt.", "r²SCAN": -1.54}]}, {"quantity": "the greatest kinetic energy of any of the slab's atoms, in eV", "methods_and_checks": ["Each value is from one trajectory of a neutral atom into a slab at rest, by Born–Oppenheimer dynamics in VASP in the functional that is named. It hasn't been checked against measurements."], "members": [{"member": "Si(100)-(2×1), with one Br on each dimer atom", "note": "Its own record lists a doubt.", "r²SCAN": 13.91}, {"member": "Si(100)-(2×1), with one Cl on each dimer atom", "note": "Its own record lists a doubt.", "r²SCAN": 18.05, "PBEsol": 18.04, "RPBE": 18.21}, {"member": "Si(100)-(2×1), with one F on each dimer atom", "r²SCAN": 11.97}, {"member": "Si(100)-(2×1), with one H on each dimer atom", "note": "Its own record lists a doubt.", "r²SCAN": 19.2}, {"member": "bare Si(100), with buckled dimers (p(2×2))", "note": "Its own record lists a doubt.", "r²SCAN": 20.73}, {"member": "bare Si(100), with buckled dimers (p(2×2)), after adding 13.5 F per nm²", "note": "Its own record lists a doubt.", "r²SCAN": 21.67}]}, {"quantity": "the potential energy at the step with the greatest force on the projectile, in eV", "methods_and_checks": ["Single points in VASP on structures from one r²SCAN trajectory for each member, counted from the slab at rest and the projectile far away. All the methods share those structures, and what an impact leaves is partly chance, so their agreement doesn't make a jump between members a trend. No such energy has been checked against a measurement."], "members": [{"member": "Si(100)-(2×1), with one Br on each dimer atom", "note": "Its own record lists a doubt.", "r²SCAN": 19.03, "r²SCAN+rVV10": 18.85, "PBEsol": 17.74, "RPBE": 19.24}, {"member": "Si(100)-(2×1), with one Cl on each dimer atom", "note": "Its own record lists a doubt.", "r²SCAN": 17.17, "r²SCAN+rVV10": 17.02, "PBEsol": 16.12, "RPBE": 17.28}, {"member": "Si(100)-(2×1), with one F on each dimer atom", "r²SCAN": 12.17, "r²SCAN+rVV10": 12.01, "PBEsol": 11.42, "RPBE": 12.53, "HSE06": 12.27}, {"member": "Si(100)-(2×1), with one H on each dimer atom", "note": "Its own record lists a doubt.", "r²SCAN": 20.52, "r²SCAN+rVV10": 20.33, "PBEsol": 19.24, "RPBE": 20.94}, {"member": "bare Si(100), with buckled dimers (p(2×2))", "note": "Its own record lists a doubt.", "r²SCAN": 13.02, "r²SCAN+rVV10": 12.89, "PBEsol": 12.53, "RPBE": 13.53}, {"member": "bare Si(100), with buckled dimers (p(2×2)), after adding 13.5 F per nm²", "note": "Its own record lists a doubt.", "r²SCAN": 13.38, "r²SCAN+rVV10": 13.24, "PBEsol": 12.7, "RPBE": 13.78}], "agreement": {"margin": 0.2, "all methods": {"on_each_member's_sign": {"agree": 6, "disagree": 0}, "on_each_pair's_order": {"agree": 14, "disagree": 0, "too_close_to_tell": 1}}, "r²SCAN+rVV10 against r²SCAN": {"on_each_member's_sign": {"agree": 6, "disagree": 0}, "on_each_pair's_order": {"agree": 15, "disagree": 0}, "mean_difference": -0.158, "mean_absolute_difference_as_percent_of_the_mean_size": 1.0, "mean_absolute_difference_in_changes_between_members_as_percent_of_their_mean_size": 0.7}, "PBEsol against r²SCAN": {"on_each_member's_sign": {"agree": 6, "disagree": 0}, "on_each_pair's_order": {"agree": 14, "disagree": 0, "too_close_to_tell": 1}, "mean_difference": -0.923, "mean_absolute_difference_as_percent_of_the_mean_size": 5.8, "mean_absolute_difference_in_changes_between_members_as_percent_of_their_mean_size": 9.6}, "RPBE against r²SCAN": {"on_each_member's_sign": {"agree": 6, "disagree": 0}, "on_each_pair's_order": {"agree": 15, "disagree": 0}, "mean_difference": 0.335, "mean_absolute_difference_as_percent_of_the_mean_size": 2.1, "mean_absolute_difference_in_changes_between_members_as_percent_of_their_mean_size": 4.2}}}, {"quantity": "the lasting energy of the relaxed slab and of all that left it, in eV", "methods_and_checks": ["Single points in VASP on structures from one r²SCAN trajectory for each member, counted from the slab at rest and the projectile far away. All the methods share those structures, and what an impact leaves is partly chance, so their agreement doesn't make a jump between members a trend. No such energy has been checked against a measurement. The periodic cells are small, which can change what leaves and the damage. Such cells were tested against much larger ones with Ar, on a learned potential. Where either cell lost an atom off its top, both lost as many in about 70%. The counts of broken bonds differed by 28% of their mean. Bonds are judged by distance."], "members": [{"member": "Si(100)-(2×1), with one Br on each dimer atom", "note": "One k-point couples the damage to its periodic images, so each method's value includes +0.07 eV, by which a shifted 2×2 mesh changes r²SCAN's on the same structures. Its own record lists a doubt.", "r²SCAN": 7.01, "r²SCAN+rVV10": 7.32, "PBEsol": 7.44, "RPBE": 6.23}, {"member": "Si(100)-(2×1), with one Cl on each dimer atom", "note": "One k-point couples the damage to its periodic images, so each method's value includes +0.04 eV, by which a shifted 2×2 mesh changes r²SCAN's on the same structures. Its own record lists a doubt.", "r²SCAN": 4.1, "r²SCAN+rVV10": 4.22, "PBEsol": 4.31, "RPBE": 3.88}, {"member": "Si(100)-(2×1), with one F on each dimer atom", "note": "One k-point couples the damage to its periodic images, so each method's value includes +0.45 eV, by which a shifted 2×2 mesh changes r²SCAN's on the same structures.", "r²SCAN": 9.38, "r²SCAN+rVV10": 9.41, "PBEsol": 9.24, "RPBE": 8.87}, {"member": "Si(100)-(2×1), with one H on each dimer atom", "note": "One k-point couples the damage to its periodic images, so each method's value includes +0.34 eV, by which a shifted 2×2 mesh changes r²SCAN's on the same structures. Its own record lists a doubt.", "r²SCAN": 10.05, "r²SCAN+rVV10": 10.18, "PBEsol": 9.61, "RPBE": 9.19}, {"member": "bare Si(100), with buckled dimers (p(2×2))", "note": "One k-point couples the damage to its periodic images, so each method's value includes +1.07 eV, by which a shifted 2×2 mesh changes r²SCAN's on the same structures. Its own record lists a doubt.", "r²SCAN": 5.15, "r²SCAN+rVV10": 5.03, "PBEsol": 3.89, "RPBE": 4.63}, {"member": "bare Si(100), with buckled dimers (p(2×2)), after adding 13.5 F per nm²", "note": "One k-point couples the damage to its periodic images, so each method's value includes +0.16 eV, by which a shifted 2×2 mesh changes r²SCAN's on the same structures. Its own record lists a doubt.", "r²SCAN": 7.74, "r²SCAN+rVV10": 7.7, "PBEsol": 6.73, "RPBE": 7.51}], "agreement": {"margin": 0.3, "all methods": {"on_each_member's_sign": {"agree": 6, "disagree": 0}, "on_each_pair's_order": {"agree": 13, "disagree": 2}}, "r²SCAN+rVV10 against r²SCAN": {"on_each_member's_sign": {"agree": 6, "disagree": 0}, "on_each_pair's_order": {"agree": 15, "disagree": 0}, "mean_difference": 0.0717, "mean_absolute_difference_as_percent_of_the_mean_size": 1.7, "mean_absolute_difference_in_changes_between_members_as_percent_of_their_mean_size": 6.4}, "PBEsol against r²SCAN": {"on_each_member's_sign": {"agree": 6, "disagree": 0}, "on_each_pair's_order": {"agree": 13, "disagree": 2}, "mean_difference": -0.368, "mean_absolute_difference_as_percent_of_the_mean_size": 8.0, "mean_absolute_difference_in_changes_between_members_as_percent_of_their_mean_size": 28.7}, "RPBE against r²SCAN": {"on_each_member's_sign": {"agree": 6, "disagree": 0}, "on_each_pair's_order": {"agree": 15, "disagree": 0}, "mean_difference": -0.52, "mean_absolute_difference_as_percent_of_the_mean_size": 7.2, "mean_absolute_difference_in_changes_between_members_as_percent_of_their_mean_size": 11.3}}}]}